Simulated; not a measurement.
{"formula": "YSi3N5", "space_group": "P2_12_12_1", "property": "orbital make-up of the electronic states", "method": {"name": "r²SCAN, with Löwdin's projections of the states", "program": "our DFT code", "known_error": "In our tests on 61 crystals, our DFT code and VASP agreed within 0.05 eV on a centre and 1 point on a share nine times in ten, but another choice of orbitals often changes a share by 10 to 60% of itself, and typically moves a centre by 0.1 eV, or by 0.3 for an early metal's d and 0.7 for a metal's p."}, "notes": ["Our DFT code projects the states on free atoms' orbitals, made orthogonal by Löwdin's method, and our own script averages over energy, so counts and shares are approximate.", "A shell's centre is the mean energy of the middle 80% of its filled states, over all its element's atoms, and its marks are the means around their 10% and 90% points. Its count includes its share of the bonds, so a formally empty shell has one too.", "What a shell has below the lowest energy that is counted, as in the 2s bands of N, O and F, is left out, so its count can be short.", "Energies are from the valence-band top, and states are counted down to −12 eV. A shell may have gaps between its marks, so its centre is a mean and needn't be a level. Weight in a distant band can pull a mark far out, and the centre too.", "The shares of the highest filled and the lowest empty state are means over any states that are degenerate with them. Those within 0.3 eV can differ, since a flatter band nearby can outweigh that state.", "The rest of the states lies in shells that aren't named, such as most elements' outer s, or in no orbital, as between the atoms. Most metals' empty p shells aren't projected on, so their neighbours' counts and shares take in part of that weight.", "The d shell of Y is wide enough to take in part of the neighbours' states, so its weight in the filled states can be too high.", "The remaining notes are on the crystal's structure and ground state.", "The gap in r²SCAN is typically 20 to 30% too narrow, by our tests."], "values": {"filled_shells": {"Y 4d": {"electrons_per_atom": 1.2, "centre_eV": -2.07, "lower_mark_eV": -5.3, "upper_mark_eV": -0.4}, "Si 3p": {"electrons_per_atom": 1.1, "centre_eV": -4.69, "lower_mark_eV": -7.2, "upper_mark_eV": -2.0}, "N 2p": {"electrons_per_atom": 4.5, "centre_eV": -2.97, "lower_mark_eV": -6.9, "upper_mark_eV": -0.5}}, "shares_within_0.3_eV_of_the_valence_band_top_percent": {"N 2p": 87, "Y 4d": 7, "Si 3p": 2, "the rest": 4}, "shares_within_0.3_eV_of_the_conduction_band_bottom_percent": {"Y 4d": 70, "Si 3p": 10, "N 2p": 6, "the rest": 13}, "shares_of_the_highest_filled_state_percent": {"N 2p": 87, "Y 4d": 9, "Si 3p": 1, "the rest": 3}, "shares_of_the_lowest_empty_state_percent": {"Y 4d": 73, "Si 3p": 9, "N 2p": 4, "the rest": 14}}, "structure": {"cell": {"a": 4.715, "b": 7.74, "c": 11.158}, "sites": [["Y", "4a", 0.0034, 0.0536, 0.3201], ["Si", "4a", 0.004, 0.7914, 0.5824], ["Si", "4a", 0.0318, 0.6627, 0.8354], ["Si", "4a", 0.0411, 0.9634, 0.0399], ["N", "4a", 0.0781, 0.8431, 0.9162], ["N", "4a", 0.1812, 0.8819, 0.1693], ["N", "4a", 0.183, 0.7045, 0.6994], ["N", "4a", 0.2048, 0.4782, 0.9002], ["N", "4a", 0.2275, 0.1453, 0.9839]], "relaxed_in": "r²SCAN", "starting_structure": "a guess, made by putting other elements into another crystal's structure, and relaxing or resizing it with learned potentials"}, "ground_state": {"method": "r²SCAN", "program": "our DFT code", "energy_above_hull_meV_per_atom": 31, "magnetic_order": "none"}, "run_times": {"this_property": ["Our DFT code, r²SCAN single point with density of states (36 atoms, 72 k-points, 420-point k-mesh for the density of states): 85 s on 16 vCPUs (AMD EPYC)."]}}